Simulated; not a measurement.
{"subject": "Segregation of Au to the Σ13 (431)[-111] symmetric tilt boundary of Mo (bcc)", "series": ["Guests at the Σ13 (431)[-111] symmetric tilt boundary of Mo (bcc), in which the guest changes", "Au at the grain boundaries of Mo (bcc), in which the boundary changes", "Au at the Σ13 (431)[-111] symmetric tilt boundary of bcc metals, in which the host changes"], "method": "Plane-wave PAW r²SCAN, at a cutoff of 450 eV, with no spin–orbit coupling, zero-point energy or entropy. The periodic cell has 160 sites and one guest for every 1.01 nm² of the boundary, 10.3 Å from its images. Its size is fixed, and its second boundary, whose atoms are held, is 12.6 Å away. The learned potential PET-MAD proposed forms at the boundary from 21 starts. r²SCAN relaxed 6 of those forms, mostly the likeliest to be lowest. The perfect crystal, in a cell of 128 sites, was searched likewise. The starts had the guest both on sites and in holes, and an atom that it replaces goes to the perfect crystal. A guest beside a vacancy wasn't tried, and a large one may lie lower there. Relaxations ran to 0.015 eV/Å, looser than the program's default, on 4 k-points with a Gaussian smearing of 0.25 eV. Each energy is a single point on 24 k-points, at a smearing of 0.15 eV, with a search for lower electronic states, extrapolated to no smearing. In those the program solves a few k-points and interpolates to the rest, which isn't its default, and the search's trials take a coarser mesh. The other cells' meshes are about as dense. The other methods are such single points on r²SCAN's lowest structures, scaled to their own volume of Mo: PBEsol (330 eV, lengths × 0.9932) and RPBE (330 eV, lengths × 1.008). Neighbours are an element's atoms up to 1.25 times as far as its nearest. A segregation energy is a form's energy less that of the guest's lowest form in the perfect crystal, so a negative one means that the boundary binds it. Whether the guest would dissolve or precipitate isn't tested.", "known_errors": "In our tests on 14 cases in metals, twice the area moved the lowest segregation energy by 0.04 eV on average (6% of the mean size, and at most 0.20 eV), and the change in the work of separation by 0.05 eV on average (5% of the mean size, and at most 0.39 eV). Harder searches on other potentials found a form over 0.05 eV lower, in the bulk or at the boundary, in none of 40 random cases, and on the faces in 1 of 40.", "lab_check": "This sort missed its lab check, of segregation energies in metals. Differences between guests' enthalpies in one metal were off by 0.43 eV, or 139% of their measured size. The median of three of our higher-energy boundaries stood for a polycrystal. Ours is the lowest site's energy at 0 K, while a measurement is made hot, and averages over many sites.", "clean_boundary": {"method": "r²SCAN", "crystal": "bcc", "sigma": 13, "disorientation_deg": 27.8, "energy_J_m2": 1.931, "excess_volume_A": 0.25, "work_of_separation_J_m2": 4.53, "roomiest_hole_radius_A": 2.06, "roomiest_hole_radius_in_the_bulk_A": 1.76, "repeat_in_coincidence_cells": 1, "found_by": "A search of 2,399 trials on interatomic potentials, ranked by the learned PET-MAD, varied the grains' slide, the boundary's number of atoms and its repeat, at the crystal's composition. r²SCAN relaxed the lowest candidates, and this is the lowest of those that ended soundly, or the simplest that ties with it."}, "in_the_perfect_crystal": [{"form": "in place of Mo", "r²SCAN": {"site_without_the_guest": {"neighbours": "14 Mo at a mean 2.91 Å", "Voronoi_volume_A3": 15.6}, "guest_to_neighbours_A": {"Mo": [2.8, 2.8, 2.8, 2.8, 2.8, 2.8, 2.8, 2.8, 3.11, 3.11, 3.11, 3.11, 3.11, 3.11]}, "guest_Voronoi_volume_A3": 16.3, "largest_move_of_the_host_A": 0.07, "guest_Bader_charge_e": -1.15}}], "at_the_boundary": [{"form": "in place of Mo, 0.6 Å from the plane (the tightest site)", "such_places_per_nm2": 7.9, "r²SCAN": {"site_without_the_guest": {"neighbours": "10 Mo at a mean 2.78 Å", "Voronoi_volume_A3": 15.5}, "guest_to_neighbours_A": {"Mo": [2.57, 2.64, 2.74, 2.77, 2.78, 2.82, 2.91, 2.94, 2.96, 3.1, 3.12, 3.21]}, "guest_Voronoi_volume_A3": 16.4, "largest_move_of_the_host_A": 0.14, "guest_Bader_charge_e": -1.3, "segregation_energy_eV": -0.8}}, {"form": "in place of Mo, 0.9 Å from the plane (the roomiest site)", "such_places_per_nm2": 7.9, "r²SCAN": {"site_without_the_guest": {"neighbours": "12 Mo at a mean 2.95 Å", "Voronoi_volume_A3": 17.7}, "guest_to_neighbours_A": {"Mo": [2.73, 2.81, 2.82, 2.84, 2.87, 2.97, 3.01, 3.03, 3.11, 3.14, 3.31, 3.32]}, "guest_Voronoi_volume_A3": 18.5, "largest_move_of_the_host_A": 0.12, "guest_Bader_charge_e": -0.96, "segregation_energy_eV": -0.79}}, {"form": "in place of Mo, 2.3 Å from the plane", "such_places_per_nm2": 7.9, "r²SCAN": {"site_without_the_guest": {"neighbours": "11 Mo at a mean 2.84 Å", "Voronoi_volume_A3": 16.2}, "guest_to_neighbours_A": {"Mo": [2.65, 2.7, 2.73, 2.77, 2.79, 2.88, 2.9, 2.93, 2.95, 3.12, 3.19, 3.23]}, "guest_Voronoi_volume_A3": 17.0, "largest_move_of_the_host_A": 0.13, "guest_Bader_charge_e": -1.12, "segregation_energy_eV": -0.57}}, {"form": "in place of Mo, 1.7 Å from the plane", "such_places_per_nm2": 7.9, "r²SCAN": {"site_without_the_guest": {"neighbours": "9 Mo at a mean 2.78 Å", "Voronoi_volume_A3": 16.4}, "guest_to_neighbours_A": {"Mo": [2.6, 2.69, 2.73, 2.76, 2.8, 2.89, 2.9, 2.9, 2.91, 3.06, 3.24]}, "guest_Voronoi_volume_A3": 17.0, "largest_move_of_the_host_A": 0.23, "guest_Bader_charge_e": -1.15, "segregation_energy_eV": -0.56}}, {"form": "in place of Mo, 2.9 Å from the plane", "such_places_per_nm2": 7.9, "r²SCAN": {"site_without_the_guest": {"neighbours": "14 Mo at a mean 2.90 Å", "Voronoi_volume_A3": 15.5}, "guest_to_neighbours_A": {"Mo": [2.72, 2.75, 2.76, 2.77, 2.83, 2.85, 2.86, 2.86, 2.9, 3.03, 3.1, 3.12, 3.15, 3.24]}, "guest_Voronoi_volume_A3": 16.2, "largest_move_of_the_host_A": 0.15, "guest_Bader_charge_e": -1.13, "segregation_energy_eV": -0.2}}, {"form": "in place of Mo, 3.5 Å from the plane", "such_places_per_nm2": 7.9, "r²SCAN": {"site_without_the_guest": {"neighbours": "14 Mo at a mean 2.92 Å", "Voronoi_volume_A3": 15.9}, "guest_to_neighbours_A": {"Mo": [2.71, 2.73, 2.75, 2.83, 2.85, 2.86, 2.94, 2.95, 3.01, 3.02, 3.03, 3.24, 3.33, 3.36]}, "guest_Voronoi_volume_A3": 16.9, "largest_move_of_the_host_A": 0.38, "guest_Bader_charge_e": -1.12, "segregation_energy_eV": -0.19}}], "lowest_form": {"segregation_energy_eV": {"r²SCAN": -0.8, "PBEsol": -0.72, "RPBE": -0.71}, "agreement": "The methods agree on the sign. In r²SCAN, PBEsol and RPBE the boundary binds the guest. They span 0.09 eV, or 11% of the largest."}, "cohesion": {"method": "The cell is parted at the weakest cut that was found for the clean boundary (others may be as weak) by 13 Å of vacuum, with a dipole correction, and relaxed. The change in the work of separation is the guest's energy on the faces less that in its lowest form at the boundary (Rice and Wang's measure), so a positive one strengthens it and a negative one embrittles it. This is ideal brittle parting, with no plasticity, and it matters only as far as the guest gathers there. r²SCAN relaxed 3 of the potential's forms on the faces.", "lab_check": "This sort passed its lab check, of the sign of a guest's effect on cohesion in metals. Most of those measurements are loose, and the size of the change is unchecked.", "with_the_guest_in_its_lowest_form_on_or_just_under_either_face": {"form": "in place of Mo, 0.2 Å beyond the outermost plane of a face", "r²SCAN": {"site_without_the_guest": {"neighbours": "8 Mo at a mean 2.80 Å"}, "guest_to_neighbours_A": {"Mo": [2.75, 2.8, 2.83, 2.83, 2.88, 3.06, 3.1, 3.16]}, "largest_move_of_the_host_A": 0.15, "guest_Bader_charge_e": -0.95, "change_in_work_function_eV": 0.1, "segregation_energy_eV": -2.17}, "change_in_work_of_separation_eV_per_guest": {"r²SCAN": -1.37, "PBEsol": -1.34, "RPBE": -1.46}, "at_this_coverage": {"r²SCAN": {"J_m2": -0.22, "percent_of_the_clean_work": -4.8}}, "agreement": "The methods agree on the sign. In r²SCAN, PBEsol and RPBE it lowers the work of separation of the boundary. They span 0.12 eV, or 8% of the largest."}, "with_the_guest_left_where_that_cut_finds_it": "the same form"}, "structure": {"about": "The lowest form at the boundary, relaxed in r²SCAN, in Å, from the guest outwards. The boundary is normal to z.", "cell": [[10.915, 0.0, 0.0], [-4.548, 9.276, 0.0], [0.0, 0.0, 25.211]], "atoms": "Au 0.00 0.00 0.00; Mo -0.72 -0.52 2.41; Mo 0.80 1.78 -1.79; Mo -1.09 -0.83 -2.37; Mo 0.75 -2.64 -0.33; Mo 2.78 0.04 0.00; Mo -2.82 0.02 -0.03; Mo 1.30 2.19 1.40; Mo 1.64 -0.81 -2.29; Mo -1.49 2.09 1.47; Mo -1.94 1.70 -1.72; Mo 2.03 -0.50 2.32; Mo -1.98 -2.51 -0.32; Mo 0.33 -2.91 2.93; Mo -3.41 -0.51 2.32; Mo 3.49 1.73 -1.72; Mo 0.28 1.34 4.05; Mo -0.25 4.12 -1.12; Mo -0.16 0.99 -4.18; Mo 3.47 -2.53 -0.31; Mo -0.19 -3.29 -2.86; Mo -3.78 -0.83 -2.36; Mo 3.97 2.15 1.50; Mo -0.45 -4.61 1.21; Mo -2.39 -2.93 2.94; Mo -2.45 1.35 4.06; Mo -4.24 2.12 1.51; Mo 2.49 4.15 -1.12; Mo 2.57 0.98 -4.18; Mo 2.55 -3.28 -2.86; Mo 1.22 -1.15 4.77; Mo 4.41 -0.82 -2.35; Mo 0.76 -1.51 -4.77; Mo -1.08 3.49 -3.57; Mo 3.06 -2.92 2.92; Mo -1.52 -1.16 4.79; Mo -2.89 0.98 -4.18; Mo -2.97 4.11 -1.12; Mo -0.56 3.79 3.52; Mo 3.01 1.35 4.04; Mo -2.91 -3.29 -2.87; Mo 1.66 3.50 -3.58; Mo -4.69 1.72 -1.74; Mo 2.28 -4.64 1.21; Mo 4.76 -0.50 2.32; Mo -1.97 -1.52 -4.80; Mo 5.44 0.02 -0.01; Mo 2.16 3.80 3.54; Mo -3.17 -4.58 1.21; Mo 3.48 -1.51 -4.76; Mo -3.29 3.81 3.53; Mo -3.79 3.48 -3.56; Mo 3.94 -1.15 4.75; Mo -4.24 -1.15 4.76; Mo -0.59 -3.66 5.38; Mo -0.61 0.63 6.57; Mo 0.76 2.76 -6.04; Mo 6.18 -2.53 -0.32; Mo -5.17 1.35 4.06; Mo -1.08 0.27 -6.63; Mo -1.08 -4.01 -5.37; Mo 1.64 0.27 -6.63; Mo 2.14 -3.66 5.37; Mo 5.27 -3.28 -2.87; Mo 1.23 3.11 5.97; Mo -4.70 -1.52 -4.79; Mo -1.49 3.12 5.97; Mo 1.64 -4.00 -5.37; Mo 5.01 -4.60 1.21; Mo 2.11 0.63 6.57; Mo -1.97 2.76 -6.04; Mo -5.62 0.99 -4.18; Mo 5.79 -2.91 2.93; Mo -5.72 4.13 -1.12; Mo -3.33 -3.66 5.38; Mo -3.35 0.63 6.57; Mo 0.32 -1.88 7.24; Mo 3.49 2.76 -6.04; Mo -0.16 -2.23 -7.24; Mo -3.82 0.27 -6.63; Mo -2.41 -1.88 7.24; Mo 4.37 0.27 -6.64; Mo -4.22 3.12 5.98; Mo -6.03 3.82 3.54; Mo 2.56 -2.23 -7.23; Mo 4.37 -4.01 -5.38; Mo 3.05 -1.89 7.24; Mo -2.89 -2.23 -7.24; Mo 4.86 -3.66 5.37; Mo -4.70 2.76 -6.04; Mo 4.84 0.63 6.56; Mo -6.53 3.49 -3.57; Mo 0.30 2.40 8.43; Mo -0.14 2.04 -8.55; Mo 1.20 -4.37 7.83; Mo -2.43 2.40 8.43; Mo -1.53 -4.37 7.83; Mo 0.72 -0.42 -9.07; Mo 1.22 -0.10 9.04; Mo -1.07 4.54 -7.85; Mo 2.59 2.04 -8.55; Mo -1.51 -0.10 9.05; Mo 1.66 4.54 -7.85; Mo 5.29 -2.23 -7.23; Mo -2.86 2.04 -8.55; Mo 3.03 2.40 8.43; Mo -2.01 -0.42 -9.07; Mo 5.77 -1.88 7.24; Mo -6.95 3.12 5.97; Mo 3.45 -0.42 -9.07; Mo 7.10 -4.00 -5.38; Mo 3.93 -4.37 7.83; Mo -3.80 4.54 -7.85; Mo 3.94 -0.10 9.04; Mo -4.24 -0.10 9.04; Mo -0.58 -2.60 9.75; Mo -5.16 2.40 8.43; Mo -1.09 -2.97 -9.68; Mo -4.74 -0.42 -9.07; Mo 1.64 -2.97 -9.68; Mo 2.15 -2.60 9.75; Mo -5.59 2.04 -8.55; Mo -3.31 -2.60 9.75; Mo -3.81 -2.97 -9.68; Mo -0.63 1.66 10.87; Mo 4.37 -2.97 -9.68; Mo 0.85 3.90 -10.29; Mo 1.18 4.21 10.26; Mo 6.65 -4.37 7.83; Mo -1.88 3.90 -10.29; Mo -6.52 4.54 -7.85; Mo -1.55 4.21 10.26; Mo 2.10 1.66 10.87; Mo 4.87 -2.61 9.75; Mo -1.06 1.27 -11.11; Mo 1.67 1.27 -11.11; Mo -0.29 -1.28 -11.39; Mo -3.36 1.66 10.87; Mo 0.40 -0.74 11.49; Mo 2.44 -1.28 -11.39; Mo -2.33 -0.74 11.49; Mo -3.79 1.27 -11.11; Mo -3.02 -1.28 -11.39; Mo -4.27 4.21 10.26; Mo 3.13 -0.74 11.49; Mo -4.60 3.90 -10.29; Mo 4.40 1.27 -11.11; Mo -6.08 1.66 10.87; Mo 5.17 -1.28 -11.39; Mo -5.06 -0.74 11.49; Mo 1.22 -3.37 12.30; Mo -1.51 -3.37 12.30; Mo 0.16 3.36 12.58; Mo -7.00 4.21 10.26; Mo -7.33 3.90 -10.29; Mo -2.57 3.36 12.58; Mo 2.89 3.36 12.58; Mo 3.94 -3.37 12.30; Mo -5.29 3.36 12.58; Mo 6.67 -3.37 12.30"}, "run_times": ["relaxations with the learned potential PET-MAD, which propose the guest's sites, 3 runs (128 to 160 atoms): 91 to 190 s each on 16 vCPUs (AMD EPYC, Intel Xeon).", "r²SCAN relaxation, 12 runs (128 to 160 atoms): 177 to 1,942 s each on 8 vCPUs (AMD EPYC, Intel Xeon).", "r²SCAN single point, with a search for lower electronic states, in the DFT code, 3 runs (128 to 160 atoms): 340 to 1,703 s each on 16 vCPUs (AMD EPYC, Intel Xeon).", "PBEsol stresses of the perfect crystal, for its lattice, in the DFT code (1 atoms): 5 s on 16 vCPUs (AMD EPYC).", "PBEsol single point, with a search for lower electronic states, in the DFT code, 3 runs (128 to 160 atoms): 23 to 36 s each on one H100.", "PBEsol single point, with a search for lower electronic states, in the DFT code (128 atoms): 21 s on one H200.", "RPBE stresses of the perfect crystal, for its lattice, in the DFT code (1 atoms): 4 s on 16 vCPUs (AMD EPYC).", "RPBE single point, with a search for lower electronic states, in the DFT code, 4 runs (128 to 160 atoms): 17 to 32 s each on one H100.", "r²SCAN single point, with a search for lower electronic states, in the DFT code, 8 runs (160 to 161 atoms): 42 to 91 s each on one H100.", "PBEsol single point, with a search for lower electronic states, in the DFT code, 2 runs (160 atoms): 804 to 886 s each on 16 vCPUs (AMD EPYC, Intel Xeon).", "RPBE single point, with a search for lower electronic states, in the DFT code, 2 runs (160 atoms): 804 to 1,181 s each on 16 vCPUs (Intel Xeon, Intel Xeon 6975P-C).", "r²SCAN relaxation (160 atoms): 354 s on 16 vCPUs (AMD EPYC).", "r²SCAN relaxation, 4 runs (160 to 161 atoms): 18 to 25 s each on one H100.", "r²SCAN single point, with a search for lower electronic states, in the DFT code (160 atoms): 69 s on one H200."]}